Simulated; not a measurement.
{"what": "One F atom of 25 eV hits bare TiN(100), along the normal, as an ion from a plasma would", "aimed_at": "a point 0.1 Å from the highest Ti atom", "series": "Other records change one of the energy, the projectile, the angle, the aim and the surface.", "method": "Born–Oppenheimer dynamics on r²SCAN forces from plane-wave PAW DFT in VASP, at a cutoff of 400 eV, with the PAW files Ti_sv_GW, N_GW_new and F_GW_new, the Γ point, Gaussian smearing of 0.2 eV and no dipole correction. Our script moved the atoms by velocity Verlet, with a varying time step. The slab was relaxed in r²SCAN, to forces of 0.03 eV/Å, and starts at rest, with no thermal or zero-point motion. The F arrives as a neutral atom with 25 eV far from the surface, and stands for an ion that has been neutralised on its way in. It starts 1.0 Å beyond a bond's length, without spin, which the metal would soon quench, and at the speed that gives the total energy of the spin-polarised atom far away. The atoms at the slab's back are on weak springs, with friction and a mass of at least 16 daltons, so that they take up the shock as a deep solid would. Atoms over 5.3 Å to the side of the first contact have a weaker friction, which takes up what would have spread sideways, unless the projectile has touched them or they're off their sites. Spin-polarised states are tried as atoms come loose, but only for H and for those with two or more unpaired electrons when free, and not always for fast ones, which can be taken out from 1 Å beyond a bond's length. If a trial's state is lower, and the atom or group that gains the moment is loose, that gets the difference back as motion, having been pulled back by too high a state. Otherwise the difference is lost. Whatever comes clear of the slab is taken out of the cell, and its energy is corrected for the rest of its way by calculating it and the slab apart. The run ends 60 fs after the last atom had 1 eV or was on its way out, or at a limit of time or steps. It goes on for up to 510 fs after the hardest collision while a halogen, or a projectile heavier than He, is driven in and most of the energy is potential, since it may then rebound. If a bond has changed, an atom other than H is over 2 Å from its place, or the slab has gained or lost an atom, it's then relaxed with its back held, which is a sudden quench.", "surface": "The slab was cut from the bulk crystal, with 4 atomic layers. The lowest 2 are held at the bulk's places. For this impact it was repeated sideways, to 2.5 times the area and thickened by 2.1 Å of its crystal. The cell is Ti₁₀₀N₁₀₀, over 178 Å², and 8.5 Å thick. Here only 40 atoms count as its back, and the rest are free.", "known_errors": "This is one trajectory, and no yield or mean. The first collision changes smoothly with the aim and the energy, but what leaves and what damage stays can change wholly with a shift of a few tenths of an Å, as a real surface's vibrations would bring. The surface is undamaged, where one under a plasma is soon disordered. The electrons stay in their ground state, so an ion's neutralisation energy and any heating of the electrons are left out. The usual cells' sizes and frictions were tested with the learned potential NEP89 and a ZBL repulsion, on 780 impacts of Ar at 25 to 75 eV on 13 surfaces, against cells of about 800 to 1,500 atoms, which for the amorphous ones were wider but no deeper. The projectile's fate was the same in 97%, and the energy that it kept differed by a mean 0.4% of the impact's. Where either cell lost an atom off its top, both lost as many in about 70%. The counts of broken bonds differed by 28% of their mean. This sort of impact hasn't been checked against measurements.", "depths": "Depths count down from the host's top, which is the highest atom of its own elements in the slab at rest, outside any loose molecule, and are negative above that. Bonds are judged by distance.", "first_atoms_near_the_line_of_flight_in_r²SCAN": [{"atom": "Ti", "depth_Å": 0.18, "off_the_line_by_Å": 0.1, "bonded_to": "5 N", "its_shortest_bond_Å": 1.99, "Bader_charge_e": 1.83}, {"atom": "N", "depth_Å": 2.16, "off_the_line_by_Å": 0.1, "bonded_to": "6 Ti", "its_shortest_bond_Å": 1.99, "Bader_charge_e": -1.83}, {"atom": "Ti", "depth_Å": 4.26, "off_the_line_by_Å": 0.1, "bonded_to": "6 N", "its_shortest_bond_Å": 2.1, "Bader_charge_e": 1.81}, {"atom": "N", "depth_Å": 6.42, "off_the_line_by_Å": 0.1, "bonded_to": "6 Ti", "its_shortest_bond_Å": 2.03, "Bader_charge_e": -1.8}], "outcome_in_r²SCAN": "The F is reflected, and keeps 6.71 eV (26.8% of its energy). Nothing else leaves within 180 fs. No bond is left broken or new.", "the_trajectory_in_r²SCAN": {"fs": 180, "steps": 108, "the_projectile's_greatest_depth_Å": -0.89, "its_closest_approaches_Å": {"N": 2.24, "Ti": 1.1}, "what_came_clear": [{"what": "F", "through": "the top", "clear_after_fs": 28, "kinetic_energy_far_away_eV": 6.71, "degrees_from_the_normal": 16, "turned_by_degrees": 164, "cost_of_the_rest_of_its_way_when_taken_out_eV": 2.52}], "greatest_kinetic_energy_of_one_of_the_slab's_atoms_eV": {"Ti": {"in_the_trajectory": 17.32, "from_a_head-on_collision_of_two_free_atoms": 20.34}, "N": {"in_the_trajectory": 3.18, "from_a_head-on_collision_of_two_free_atoms": 24.43}}, "where_the_energy_is_at_the_end_eV": {"the_motion_of_all_that_left": 6.71, "the_motion_of_all_that_stayed": 6.69, "potential_energy": 7.94, "taken_up_by_friction": 3.89, "lost_by_the_total's_error": -0.23}, "some_steps": {"columns": ["fs", "the projectile's depth, Å", "its kinetic energy, eV", "its nearest atom, Å", "the slab's kinetic energy, eV", "the potential energy, eV"], "rows": [[0.5, -2.91, 27.94, "Ti 3.09", 0.0, -2.93], [4.2, -2.28, 28.97, "Ti 2.45", 0.03, -3.97], [7.9, -1.65, 29.66, "Ti 1.81", 0.14, -4.81], [12.5, -0.95, 6.94, "Ti 1.12", 1.69, 16.55], [13.3, -0.9, 1.84, "Ti 1.10", 4.2, 19.25], [21.5, -1.47, 9.48, "Ti 2.30", 14.47, 1.28], [27.9, -2.08, 9.23, "N 2.94", 8.3, 7.7], [68.9, null, null, null, 9.12, 8.62], [151.7, null, null, null, 7.81, 7.64]]}}, "the_hardest_collision": {"about": "The step with the greatest force on the projectile, before anything had left. Its potential energy counts from the slab at rest and the projectile far away, and is a single point in each method on r²SCAN's structures. ", "fs": 13.3, "depth_Å": -0.9, "nearest_atom": "Ti", "distance_Å": 1.1, "r²SCAN_force_eV_per_Å": 114.1, "the_projectile's_kinetic_energy_eV": 1.84, "potential_energy_eV": {"r²SCAN": 19.25, "r²SCAN+rVV10": 19.15, "PBEsol": 18.63, "RPBE": 20.0}, "the_methods'_spread": "1.37 eV, which is 5% of the impact's energy"}, "starting_structure": {"about": "36 atoms at and beneath the first contact, relaxed in r²SCAN. All places are in Cartesian Å, with x and y from the aim, and z from the host's top. The line of flight crosses x = y = 0 at z = -0.18.", "cell": [[12.673, 4.224, 0.0], [-4.224, 12.673, 0.0], [0.0, 0.0, 22.5]], "atoms": ["N 2.02 -0.03 0.00", "N -0.09 2.08 0.00", "N -0.09 -2.15 0.00", "N -2.21 -0.03 0.00", "N 4.13 2.08 0.00", "N 2.02 4.19 0.00", "N 4.13 -2.15 0.00", "N 2.02 -4.26 0.00", "N -2.21 4.19 0.00", "Ti -0.09 -0.03 -0.18", "Ti 2.02 2.08 -0.18", "Ti 2.02 -2.15 -0.18", "Ti -2.21 2.08 -0.18", "Ti -2.21 -2.15 -0.18", "Ti 4.13 -0.03 -0.18", "Ti -0.09 4.19 -0.18", "Ti -0.09 -4.26 -0.18", "Ti -4.32 -0.03 -0.18", "N -0.09 -0.03 -2.16", "N 2.02 2.08 -2.16", "N 2.02 -2.15 -2.16", "N -2.21 2.08 -2.16", "N -2.21 -2.15 -2.16", "N 4.13 -0.03 -2.16", "N -0.09 4.19 -2.16", "N -0.09 -4.26 -2.16", "N -4.32 -0.03 -2.16", "Ti 2.02 -0.03 -2.18", "Ti -0.09 2.08 -2.18", "Ti -0.09 -2.15 -2.18", "Ti -2.21 -0.03 -2.18", "Ti -0.09 -0.03 -4.26", "N 2.02 -0.03 -4.28", "N -0.09 2.08 -4.28", "N -0.09 -2.15 -4.28", "N -2.21 -0.03 -4.28"]}, "run_times": ["r²SCAN relaxation in VASP, 2 runs (200 atoms): 3,911 to 8,617 s each on 32 vCPUs (AMD EPYC).", "single points of a free atom or molecule in VASP, in several spin states (r²SCAN) (1 atoms): 80 s on 16 vCPUs (AMD EPYC).", "a leg of a r²SCAN trajectory in VASP, 5 runs (201 atoms): 3,081 to 12,413 s each on 32 vCPUs (AMD EPYC, Intel Xeon).", "single points in VASP (r²SCAN, r²SCAN+rVV10, PBEsol, RPBE), 2 runs (200 to 201 atoms): 2,107 to 2,329 s each on 32 vCPUs (AMD EPYC, Intel Xeon).", "single points of a free atom or molecule in VASP, in several spin states (r²SCAN, r²SCAN+rVV10, PBEsol, RPBE) (1 atoms): 267 s on 16 vCPUs (AMD EPYC).", "r²SCAN single point in VASP, with Bader's charges by critic2 (200 atoms): 1,158 s on 32 vCPUs (AMD EPYC)."]}